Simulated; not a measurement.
{"material": "Fm-3m MgO(100) on I-42d AgAlS₂(101)", "family": "junctions of semiconductors and insulators", "design": {"substrate": "AgAlS2", "film": "MgO", "fit": 1}, "method": "One abrupt interface between two stoichiometric slabs in vacuum, at 0 K, with the film strained to the substrate. Indices are on the axes of each space group's standard setting. Each crystal was relaxed beforehand in r²SCAN+rVV10 in VASP. The learned potential PET-MAD ranked its faces and endings, and with D3 chose the arrangement, and but for magnetic metals and some other magnets set the film's thinning and inner displacements and each slab's far face, which DFT holds as they are. r²SCAN+rVV10 in our DFT code (PAW, 480 eV, dipole correction) relaxed up to 6 Å on each side of the interface, and the same atoms of each slab alone, for up to three pairs of endings. The values are those of the pair with the highest work of separation less the cost of its two cuts, which is the potential's less what the bare slabs gain in DFT. Band edges are those of the unstrained bulk crystals in HSE06, plus any spin–orbit shift from r²SCAN in VASP, lined up by the atoms' potentials in each slab's middle, and followed to the interface along any field there.", "check_against_measurements": {"summary": "The valence offsets were compared with published measurements on 103 pairs, whatever face was measured, and the conduction offsets on 40, many of them derived from measured gaps. They were 0.91 and 0.93 eV off (root mean square). Half of the valence offsets were within 0.38 eV, but 19 missed by over 1 eV, and the worst by 3.9 eV. Sorted afterwards, those with a face that is said to be made neutral by a partly filled plane, or with a warning of a field, did no better than predicting no change, and those with a gap of over 6 eV were about 1.2 eV off. The work and the dipole are unchecked. About a fifth of the library was added after this comparison: most of its magnets, ordered alloys and semimetals, every crystal of over 24 atoms, and those with Pr, Nd or a noble gas.", "properties": {"valence offset": {"bar": "missed, with a mean error in a change of 0.92 eV, against a bar of 0.35 and 1.76 for predicting no change", "least_change_taken_as_resolved": "0.95 eV"}, "conduction offset": {"bar": "missed, with a mean error in a change of 0.70 eV, against a bar of 0.35 and 1.42 for predicting no change", "least_change_taken_as_resolved": "0.95 eV"}}}, "known_limit": "Our DFT code often warns that a k-mesh, which is shifted off Γ, lacks the crystal's symmetry. For 107 bulk crystals with that warning, the HSE06 gaps were within 0.1 eV of VASP's. Its effect on the slabs is untested.", "warnings": ["Nothing tests how far the two crystals would react in time, or whether this interface could be grown. Other faces, endings or oxygen contents can give very different values."], "substrate": {"formula": "AgAlS2", "space_group": "I-42d", "lattice_lengths_A": [5.707, 5.707, 10.278], "face": "(101)", "cells_in_the_ending": 1, "outer_planes_before_relaxing": "S, Al at 0.4 Å, S at 1.0 Å, Al at 1.7 Å", "on_the_relaxed_bare_face": "each element's outermost atom lies at a depth of 0.0 Å for S, 1.0 Å for Al and 2.8 Å for Ag", "hse06_gap_eV": 3.19, "r2scan_rvv10_gap_without_spin_orbit_coupling_eV": 2.51, "spin_orbit_coupling_included": true, "bare_ionisation_energy_eV": 6.98, "bare_electron_affinity_eV": 3.79}, "film": {"formula": "MgO", "space_group": "Fm-3m", "lattice_lengths_A": [4.185, 4.185, 4.185], "face": "(100)", "cells_in_the_ending": 1, "outer_planes_before_relaxing": "MgO, MgO at 2.1 Å", "on_the_relaxed_bare_face": "each element's outermost atom lies at a depth of 0.0 Å for O and 0.0 Å for Mg", "note": "The lattice lengths are the unstrained crystal's, and the bare levels the strained film's.", "hse06_gap_eV": 6.69, "r2scan_rvv10_gap_without_spin_orbit_coupling_eV": 5.78, "spin_orbit_coupling_included": false, "bare_ionisation_energy_eV": 6.21, "bare_electron_affinity_eV": -0.48}, "fit": "4 cells of MgO(100) on 1 of AgAlS₂(101), with [01-1] along [010], in 33.5 Å² and 104 atoms; the film is strained by −0.7% and −3.6% in the plane and +1.4% along its normal", "values": {"valence_offset_eV": -2.2, "conduction_offset_eV": 1.3, "work_of_separation_J_per_m2": 0.92, "shortest_distance_across_A": 1.83, "interface_dipole_eV": -2.96, "alignment": "straddling (type I), with the lower conduction edge in AgAlS₂ and the higher valence edge in AgAlS₂"}, "standard_errors": {}, "definitions": {"valence_offset_eV": "The film's valence edge less the substrate's.", "conduction_offset_eV": "The film's conduction edge less the substrate's.", "work_of_separation_J_per_m2": "The energy to part the interface into two relaxed slabs, with the film still strained.", "shortest_distance_across_A": "The shortest distance between an atom of the substrate and one of the film.", "interface_dipole_eV": "How far joining raises the film's levels against the substrate's, from where a common vacuum level puts them."}, "search": ["the learned potential PET-MAD, with D3's dispersion, relaxed 32 placings of 2 pairs of endings, and has a work of separation of 0.97 J/m² for this one", "AgAlS₂ ends, before relaxing and in one cell of its face, in S, Al at 0.4 Å, S at 1.0 Å, Al at 1.7 Å", "MgO ends, before relaxing and in one cell of its face, in MgO, MgO at 2.1 Å"], "other_endings": ["in the same DFT with AgAlS₂ ending in Ag, S at 0.6 Å, Ag at 1.2 Å, S at 2.1 Å, which ranks 0.46 J/m² behind: valence offset −0.43 eV, conduction offset +3.07 eV, dipole −0.85 eV and work of separation 0.47 J/m², with a bare ionisation energy of 6.64 eV for AgAlS₂ and O–Ag nearest across (its joined cell's furthest atom, of Ag, moved 0.59 Å)"], "bonding": "shortest distance across 1.83 Å (O–Al, the film's atom first); contacts within 1.17 times their covalent radii and 0.7 Å of both atoms' shortest: O–Al 3.0 per nm² at 1.83 Å, Mg–S 6.0 per nm² at 2.48–2.76 Å", "structure": {"cell_A": [[5.708, 0.0, 0.0], [2.854, 5.878, 0.0], [0.0, 0.0, 51.2]], "symbols": "Ag S Ag S Al S Al S Ag S Ag S Al S Al S Ag S Ag S Al S Al S Ag S Ag S Al S Al S Mg O Mg O Mg O Mg O Mg O Mg O Mg O Mg O Mg O Mg O Mg O Mg O Mg O Mg O Mg O Mg O Mg O Mg O Mg O Mg O Mg O Mg O Mg O Mg O Mg O Mg O Mg O Mg O Mg O Mg O Mg O Mg O Mg O Mg O Mg O Mg O", "substrate_atoms": 32, "positions_from_the_learned_potential_A": [[5.91, 1.15, 7.17], [2.0, 2.58, 6.69], [6.01, 3.89, 7.95], [4.16, 0.29, 8.49], [2.78, 2.11, 8.71], [4.01, 3.88, 9.43], [2.86, 5.72, 10.09], [1.43, 1.53, 10.47], [5.69, 3.45, 11.31], [7.39, 5.26, 11.94], [2.85, 1.2, 12.57], [4.28, 3.14, 13.41], [2.85, 4.83, 13.81], [1.18, 0.77, 14.44], [5.71, 2.58, 15.06], [7.13, 4.28, 15.47], [2.85, 0.34, 16.31], [4.53, 2.15, 16.93], [2.85, 3.97, 17.56], [1.43, 0.03, 18.4], [5.71, 1.72, 18.8], [6.88, 3.54, 19.43], [5.71, 5.35, 20.05], [4.23, 1.2, 20.47], [2.68, 3.08, 21.47], [4.52, 4.86, 21.88], [5.46, 0.55, 22.57], [6.9, 2.49, 23.51], [5.66, 4.36, 23.73], [3.96, 0.24, 24.64], [2.78, 2.11, 25.06], [3.93, 4.01, 25.04], [6.79, 3.42, 44.5], [2.51, 4.89, 44.51], [2.51, 4.89, 42.39], [6.79, 3.42, 42.37], [1.09, 0.48, 40.27], [2.51, 4.89, 40.25], [2.52, 4.89, 38.14], [3.94, 3.42, 38.14], [6.8, 3.42, 36.02], [2.52, 4.89, 36.02], [2.52, 4.89, 33.9], [3.94, 0.48, 33.9], [6.79, 3.43, 31.78], [2.52, 4.89, 31.78], [2.51, 4.9, 29.63], [6.81, 3.39, 29.65], [6.76, 3.45, 27.49], [2.5, 4.86, 27.62], [3.94, 3.42, 44.5], [5.37, 4.89, 44.51], [5.37, 4.89, 42.39], [3.94, 3.42, 42.37], [3.94, 0.48, 40.27], [5.37, 4.89, 40.25], [5.37, 4.89, 38.14], [6.8, 3.42, 38.14], [3.94, 3.42, 36.02], [5.37, 4.89, 36.02], [5.37, 4.89, 33.9], [1.09, 0.48, 33.9], [3.95, 3.43, 31.77], [5.37, 4.89, 31.78], [5.37, 4.91, 29.63], [3.92, 3.4, 29.65], [3.99, 3.49, 27.45], [5.39, 4.94, 27.62], [1.09, 0.48, 44.5], [2.51, 1.95, 44.51], [2.51, 1.95, 42.39], [1.09, 0.48, 42.37], [3.94, 3.42, 40.27], [2.51, 1.95, 40.25], [2.52, 1.95, 38.14], [3.94, 0.48, 38.14], [1.09, 0.48, 36.02], [2.52, 1.95, 36.02], [2.52, 1.95, 33.9], [6.8, 3.42, 33.9], [1.08, 0.48, 31.78], [2.51, 1.96, 31.81], [2.52, 1.95, 29.78], [1.1, 0.51, 29.65], [1.05, 0.44, 27.44], [2.44, 1.96, 26.86], [3.94, 0.48, 44.5], [5.37, 1.95, 44.51], [5.37, 1.95, 42.39], [3.94, 0.48, 42.37], [6.8, 3.42, 40.27], [5.37, 1.95, 40.25], [5.37, 1.95, 38.14], [1.09, 0.48, 38.14], [3.94, 0.48, 36.02], [5.37, 1.95, 36.02], [5.37, 1.95, 33.9], [3.94, 3.42, 33.9], [3.95, 0.48, 31.78], [5.37, 1.96, 31.79], [5.36, 1.94, 29.61], [3.92, 0.51, 29.68], [3.98, 0.42, 27.33], [5.36, 1.94, 27.55]], "relaxed_positions_A": [[5.91, 1.15, 7.17], [2.0, 2.58, 6.69], [6.01, 3.89, 7.95], [4.16, 0.29, 8.49], [2.78, 2.11, 8.71], [4.01, 3.88, 9.43], [2.86, 5.72, 10.09], [1.43, 1.53, 10.47], [5.69, 3.45, 11.31], [7.39, 5.26, 11.94], [2.85, 1.2, 12.57], [4.28, 3.14, 13.41], [2.85, 4.83, 13.81], [1.18, 0.77, 14.44], [5.71, 2.58, 15.06], [7.13, 4.28, 15.47], [2.85, 0.34, 16.31], [4.53, 2.15, 16.93], [2.85, 3.97, 17.56], [1.43, 0.03, 18.4], [5.71, 1.72, 18.8], [6.88, 3.54, 19.43], [5.71, 5.35, 20.05], [4.25, 1.19, 20.46], [2.71, 3.08, 21.45], [4.52, 4.87, 21.87], [5.48, 0.59, 22.59], [6.94, 2.52, 23.48], [5.66, 4.37, 23.74], [3.96, 0.23, 24.63], [2.78, 2.11, 25.06], [3.93, 4.01, 25.05], [6.78, 3.43, 44.55], [2.5, 4.9, 44.56], [2.5, 4.9, 42.44], [6.78, 3.43, 42.42], [1.08, 0.49, 40.32], [2.5, 4.9, 40.3], [2.51, 4.9, 38.19], [3.93, 3.43, 38.19], [6.79, 3.43, 36.07], [2.51, 4.9, 36.07], [2.51, 4.9, 33.95], [3.93, 0.49, 33.95], [6.78, 3.43, 31.82], [2.51, 4.9, 31.81], [2.5, 4.91, 29.66], [6.8, 3.39, 29.67], [6.75, 3.46, 27.52], [2.49, 4.87, 27.63], [3.93, 3.43, 44.55], [5.36, 4.9, 44.56], [5.36, 4.9, 42.44], [3.93, 3.43, 42.42], [3.93, 0.49, 40.32], [5.36, 4.9, 40.3], [5.36, 4.9, 38.19], [6.79, 3.43, 38.19], [3.93, 3.43, 36.07], [5.36, 4.9, 36.07], [5.36, 4.9, 33.95], [1.08, 0.49, 33.95], [3.94, 3.43, 31.82], [5.36, 4.9, 31.81], [5.37, 4.91, 29.66], [3.91, 3.41, 29.67], [3.99, 3.5, 27.47], [5.38, 4.95, 27.64], [1.08, 0.49, 44.55], [2.5, 1.96, 44.56], [2.5, 1.96, 42.44], [1.08, 0.49, 42.42], [3.93, 3.43, 40.32], [2.5, 1.96, 40.3], [2.51, 1.96, 38.19], [3.93, 0.49, 38.19], [1.08, 0.49, 36.07], [2.51, 1.96, 36.07], [2.51, 1.96, 33.95], [6.79, 3.43, 33.95], [1.07, 0.49, 31.82], [2.51, 1.96, 31.85], [2.51, 1.96, 29.82], [1.1, 0.52, 29.67], [1.04, 0.44, 27.47], [2.42, 1.96, 26.85], [3.93, 0.49, 44.55], [5.36, 1.96, 44.56], [5.36, 1.96, 42.44], [3.93, 0.49, 42.42], [6.79, 3.43, 40.32], [5.36, 1.96, 40.3], [5.36, 1.96, 38.19], [1.08, 0.49, 38.19], [3.93, 0.49, 36.07], [5.36, 1.96, 36.07], [5.36, 1.96, 33.95], [3.93, 3.43, 33.95], [3.94, 0.49, 31.82], [5.36, 1.96, 31.82], [5.35, 1.95, 29.64], [3.91, 0.52, 29.69], [3.97, 0.43, 27.38], [5.35, 1.95, 27.56]], "largest_force_eV_per_A": 0.056}, "run_times": ["structure search with the learned potential PET-MAD and D3 (104 atoms): 183 s on 16 vCPUs (AMD EPYC).", "r²SCAN+rVV10 potentials and edges of a bulk crystal in our DFT code, 2 runs (2 to 8 atoms): 5 to 6 s each on 16 vCPUs (AMD EPYC, Intel Xeon).", "HSE06 band edges of a bulk crystal in our DFT code, 2 runs (2 to 8 atoms): 4 to 9 s each on 16 vCPUs (AMD EPYC).", "r²SCAN+rVV10 relaxation of a slab in our DFT code, 5 runs (32 to 104 atoms): 30 to 852 s each on 16 vCPUs (AMD EPYC, Intel Xeon).", "r²SCAN+rVV10 single point of a slab in our DFT code, 5 runs (32 to 104 atoms): 21 to 115 s each on 16 vCPUs (AMD EPYC, Intel Xeon)."]}